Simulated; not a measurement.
{"series": "F at the grain boundaries of Ru (hcp)", "what_changes": "the boundary", "about": "These values are gathered from the members' own records, and the series may have further members that aren't given here. A pair of members is compared in the methods that have both. The methods disagree on it if two put it in opposite orders, each by more than any stated margin, and it's otherwise too close to tell if one is within that margin. Signs are counted likewise. A percentage is null where the mean size is within the margin. Agreement between methods doesn't show that they're right.", "quantities": [{"quantity": "segregation energy, in eV: the guest's lowest form at the boundary less its lowest in the bulk, so negative where it's bound", "methods_and_checks": ["r²SCAN relaxations, from a learned potential's search, with the other methods as single points on those structures, scaled to their own lattices. They're at 0 K, with one guest in a small periodic cell. In our tests on 14 cases in metals, twice the area moved the lowest segregation energy by 0.04 eV on average (6% of the mean size, and at most 0.20 eV), and the change in the work of separation by 0.05 eV on average (5% of the mean size, and at most 0.39 eV). Harder searches on other potentials found a form over 0.05 eV lower, in the bulk or at the boundary, in none of 40 random cases, and on the faces in 1 of 40. This sort missed its lab check, of segregation energies in metals. Differences between guests' enthalpies in one metal were off by 0.43 eV, or 139% of their measured size. The median of three of our higher-energy boundaries stood for a polycrystal. Ours is the lowest site's energy at 0 K, while a measurement is made hot, and averages over many sites."], "members": [{"member": "Σ13 (31-40)[0001] symmetric tilt boundary", "r²SCAN": -1.95, "PBEsol": -1.9, "RPBE": -1.8}, {"member": "(10-11)[1-210] symmetric tilt boundary", "r²SCAN": -0.73, "PBEsol": -0.73, "RPBE": -0.7}, {"member": "(11-22)[1-100] symmetric tilt boundary", "r²SCAN": -0.98, "PBEsol": -0.99, "RPBE": -0.93}, {"member": "(10-13)[1-210] symmetric tilt boundary", "r²SCAN": -1.56, "PBEsol": -1.54, "RPBE": -1.46}, {"member": "(10-12)[1-210] symmetric tilt boundary", "r²SCAN": -1.14, "PBEsol": -1.17, "RPBE": -1.03}, {"member": "(11-21)[1-100] symmetric tilt boundary", "r²SCAN": -1.14, "PBEsol": -1.16, "RPBE": -1.06}, {"member": "(20-21)[1-210] symmetric tilt boundary", "r²SCAN": -1.66, "PBEsol": -1.67, "RPBE": -1.53}, {"member": "Σ7 (0001) twist boundary", "r²SCAN": -1.61, "PBEsol": -1.56, "RPBE": -1.51}, {"member": "Σ7 (21-30)[0001] symmetric tilt boundary", "r²SCAN": -2.15, "PBEsol": -2.23, "RPBE": -2.01}, {"member": "(11-23)[1-100] symmetric tilt boundary", "r²SCAN": -2.09, "PBEsol": -2.08, "RPBE": -1.96}, {"member": "(21-31) twin boundary", "r²SCAN": -2.18, "PBEsol": -2.24, "RPBE": -2.03}, {"member": "(11-24)[1-100] symmetric tilt boundary", "r²SCAN": -1.88, "PBEsol": -1.96, "RPBE": -1.76}], "agreement": {"margin": 0.05, "all methods": {"on_each_member's_sign": {"agree": 12, "disagree": 0}, "on_each_pair's_order": {"agree": 60, "disagree": 1, "too_close_to_tell": 5}}, "PBEsol against r²SCAN": {"on_each_member's_sign": {"agree": 12, "disagree": 0}, "on_each_pair's_order": {"agree": 61, "disagree": 1, "too_close_to_tell": 4}, "mean_difference": -0.0133, "mean_absolute_difference_as_percent_of_the_mean_size": 2.2, "mean_absolute_difference_in_changes_between_members_as_percent_of_their_mean_size": 9.0}, "RPBE against r²SCAN": {"on_each_member's_sign": {"agree": 12, "disagree": 0}, "on_each_pair's_order": {"agree": 60, "disagree": 0, "too_close_to_tell": 6}, "mean_difference": 0.107, "mean_absolute_difference_as_percent_of_the_mean_size": 6.8, "mean_absolute_difference_in_changes_between_members_as_percent_of_their_mean_size": 7.6}}}, {"quantity": "change in the ideal work of separation, in eV for each guest, when the boundary is parted into two free faces, with the guest in its lowest form on or just under either face", "methods_and_checks": ["r²SCAN relaxations, from a learned potential's search, with the other methods as single points on those structures, scaled to their own lattices. They're at 0 K, with one guest in a small periodic cell. In our tests on 14 cases in metals, twice the area moved the lowest segregation energy by 0.04 eV on average (6% of the mean size, and at most 0.20 eV), and the change in the work of separation by 0.05 eV on average (5% of the mean size, and at most 0.39 eV). Harder searches on other potentials found a form over 0.05 eV lower, in the bulk or at the boundary, in none of 40 random cases, and on the faces in 1 of 40. This sort passed its lab check, of the sign of a guest's effect on cohesion in metals. Most of those measurements are loose, and the size of the change is unchecked."], "members": [{"member": "Σ13 (31-40)[0001] symmetric tilt boundary", "note": "In r²SCAN and RPBE, on the faces, the cell without the guest is magnetic, which may be an artefact.", "r²SCAN": -3.76, "PBEsol": -4.01, "RPBE": -3.76}, {"member": "(10-11)[1-210] symmetric tilt boundary", "r²SCAN": -4.48, "PBEsol": -4.71, "RPBE": -4.39}, {"member": "(11-22)[1-100] symmetric tilt boundary", "note": "In r²SCAN, on the faces, the cell without the guest is magnetic, which may be an artefact.", "r²SCAN": -4.62, "PBEsol": -4.86, "RPBE": -4.61}, {"member": "(10-13)[1-210] symmetric tilt boundary", "note": "In r²SCAN, on the faces, the cell without the guest is magnetic, which may be an artefact.", "r²SCAN": -3.94, "PBEsol": -4.21, "RPBE": -3.99}, {"member": "(10-12)[1-210] symmetric tilt boundary", "r²SCAN": -4.4, "PBEsol": -4.59, "RPBE": -4.43}, {"member": "(11-21)[1-100] symmetric tilt boundary", "note": "In r²SCAN, on the faces, the cell without the guest is magnetic, which may be an artefact.", "r²SCAN": -4.51, "PBEsol": -4.75, "RPBE": -4.54}, {"member": "(20-21)[1-210] symmetric tilt boundary", "note": "In r²SCAN, on the faces, the cell without the guest is magnetic, which may be an artefact.", "r²SCAN": -3.69, "PBEsol": -3.93, "RPBE": -3.76}, {"member": "Σ7 (0001) twist boundary", "r²SCAN": -3.43, "PBEsol": -3.71, "RPBE": -3.45}, {"member": "Σ7 (21-30)[0001] symmetric tilt boundary", "note": "In r²SCAN, PBEsol and RPBE, on the faces, the cell without the guest is magnetic, which may be an artefact.", "r²SCAN": -3.66, "PBEsol": -3.74, "RPBE": -3.65}, {"member": "(11-23)[1-100] symmetric tilt boundary", "note": "In r²SCAN, on the faces, the cell without the guest is magnetic, which may be an artefact.", "r²SCAN": -3.54, "PBEsol": -3.8, "RPBE": -3.62}, {"member": "(21-31) twin boundary", "note": "In r²SCAN, on the faces, the cell without the guest is magnetic, which may be an artefact.", "r²SCAN": -3.45, "PBEsol": -3.64, "RPBE": -3.55}, {"member": "(11-24)[1-100] symmetric tilt boundary", "note": "In r²SCAN, on the faces, the cell without the guest is magnetic, which may be an artefact.", "r²SCAN": -3.76, "PBEsol": -3.99, "RPBE": -3.9}], "agreement": {"margin": 0.05, "all methods": {"on_each_member's_sign": {"agree": 12, "disagree": 0}, "on_each_pair's_order": {"agree": 58, "disagree": 2, "too_close_to_tell": 6}}, "PBEsol against r²SCAN": {"on_each_member's_sign": {"agree": 12, "disagree": 0}, "on_each_pair's_order": {"agree": 60, "disagree": 1, "too_close_to_tell": 5}, "mean_difference": -0.225, "mean_absolute_difference_as_percent_of_the_mean_size": 5.7, "mean_absolute_difference_in_changes_between_members_as_percent_of_their_mean_size": 10.5}, "RPBE against r²SCAN": {"on_each_member's_sign": {"agree": 12, "disagree": 0}, "on_each_pair's_order": {"agree": 59, "disagree": 0, "too_close_to_tell": 7}, "mean_difference": -0.0342, "mean_absolute_difference_as_percent_of_the_mean_size": 1.3, "mean_absolute_difference_in_changes_between_members_as_percent_of_their_mean_size": 13.6}}}]}